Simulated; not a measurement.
{"reaction": "Ru(EtCp)(dmpd) + Si(NH2)4 → Ru(dmpd)(NH2) + Si(NH2)3(cyclo[C(CH2CH3)CHCHCHCH])", "site": "Si(NH2)4 stands for an amino group. The surface is silicon nitride.", "what": "Exchange. It breaks Ru–C and Si–N, and makes Ru–N and Si–C.", "abbreviations": {"dmpd": "2,4-dimethylpentadienyl, C7H11", "EtCp": "ethylcyclopentadienyl, C7H9"}, "about": "In area-selective deposition, unwanted growth often starts at a few sites or flaws of the surface that should stay bare. This is one first reaction at such a site, of a precursor, a fragment of one, an inhibitor, a co-reactant or a by-product. The second reactant is a small molecule that stands for one site of a surface, and its other groups only cap the bonds that would go on into the solid. It's free in the gas, so it lacks the solid's stiffness, crowding and neighbouring sites, and a cap that bends round and binds can set a value or a trend. Each molecule is taken as a monomer, though some dimerise, as many of Al's do. The entropies and rates are those of two free molecules, so they don't give a chance of sticking to a surface. The reaction was listed by rule, so the same pair may react faster in another way, and its molecules may never have been made. A complex may be held by a cap, and needn't be the lowest. Formulas show which atoms were joined at the start, and no multiple bonds.", "method": {"program": "PySCF 2.15.1, in Gaussian basis sets with density fitting. Elements beyond Kr have scalar-relativistic core potentials, and lighter ones no relativity.", "search": "The learned potential OrbMol-v2 searched each molecule's shapes, conformers and spins. It sought the path from random guesses with the bonds half made, and by drawing the free molecules together, and followed each saddle down on both sides. Isomers of one complex are taken to interconvert freely.", "structures": "The lowest few forms of each molecule and the lowest path's saddles were relaxed in ωB97X-D3(BJ), in def2-TZVP with def2-SVP on C and H. So were that path's intermediates, and the reactants' complex and the deepest one where the potential binds them by over 34 kJ/mol, in one whole spin. That functional also gave the harmonic vibrations (by finite differences), the dipoles, the Mayer bond orders and the Hirshfeld charges, whose free atoms are spherical, spin-restricted Hartree–Fock ones.", "energies": "Single points on those structures in def2-TZVPD, with no counterpoise correction. ωB97M-V is the main method, and each molecule has the spin that is lowest in it. Open shells are unrestricted, and so is a singlet saddle, pair's complex or molecule with a partly filled d shell, where ωB97X-D3(BJ) finds that lower. Those states were tested for stability only in that functional, from which the others start. The d⁰ molecules of Cr, Ru and Os were tested too, unless a doubt says otherwise, but are taken as open shells only where all four functionals prefer that by 8 kJ/mol or more, since exact exchange favours it. Other singlet molecules are restricted and untested. r²SCAN has no exact exchange, and usually puts barriers too low. Spin–orbit coupling is left out, but for the levels of free O, OH and halogen atoms, which are from separate first-order PBE0 runs in our DFT code.", "thermal_terms": "Ideal gases at 1 bar, of rigid rotors with unscaled harmonic vibrations, each in one conformer. The entropy of modes under about 100 cm⁻¹ is damped by Grimme's formula. All the methods share these terms.", "rates": "Transition-state theory from the free reactants over each saddle, with Eckart's tunnelling. That is in series with their meeting, as hard spheres 5 Å across, and with the products' parting, by detailed balance with such a meeting (or for a single product, with its falling apart at kT/h). They're forward rates, in the limit of high pressure, with any complex in a steady state. An error of 10 kJ/mol changes one eightfold at 300 °C. The shared entropies' error can be tenfold too, and isn't in the spread."}, "known_errors": ["Against measurements on small molecules, ωB97M-V missed three of our five marks. Its reaction enthalpies are off by 7 kJ/mol on average (8%) in 27 cases with no transition metal, which passed, and by 20 (24%) in 14 with one, which missed. Its 16 rates of abstraction are off threefold on average, which passed. Its 12 other rates are off twentyfold, and their changes between like cases by 106%, which missed. The worst are its only two of transition metals: Ti(NMe2)4 with NH3 is ten million times too slow, for no known reason, and Fe(CO)4 with H2, which changes spin, 20,000 times too fast. Its 20 activation energies are off by 7 kJ/mol (42%), which missed. In that order CCSD(T), which lacks that Ti case, is off by 6%, 16%, elevenfold, eightfold and 21%. Four more cases have no calculated rate. Nearly all the rates are of silanes and germanes, and none is of Mo, W, Ru, Rh or Ir, nor of an exchange between centres, a silylation, an addition to an oxo or a transfer of O.", "In 47 random cases with a rate, most of them small, a separate search from other random starts gave one over ten times higher in 1 (2%), by 300,000 times, and over ten times lower in 2.", "DFT refines only the potential's lowest saddle for a stage, unless that fails. ", "No site's model was checked against a measurement on a surface. So a small difference between two sites may be chance."], "molecules": {"Ru(EtCp)(dmpd)": {"spin": "singlet", "reacting_bonds": ["Ru–C 2.18 Å, order 0.47; summed over that group's 5 donor atoms, 2.23"], "charges_e": ["Ru +0.34"], "dipole_D": 1.03, "symmetry_number": 1}, "Si(NH2)4": {"spin": "singlet", "reacting_bonds": ["Si–N 1.72 Å, order 1.18"], "charges_e": ["Si +0.46"], "dipole_D": 0.01, "symmetry_number": 4}, "Ru(dmpd)(NH2)": {"spin": "singlet", "reacting_bonds": ["Ru–N 1.90 Å, order 0.91"], "charges_e": ["Ru +0.39"], "dipole_D": 1.37, "symmetry_number": 1}, "Si(NH2)3(cyclo[C(CH2CH3)CHCHCHCH])": {"spin": "singlet", "reacting_bonds": ["Si–C 1.92 Å, order 0.85"], "charges_e": ["Si +0.45"], "dipole_D": 1.06, "symmetry_number": 1}}, "reaction_enthalpy_at_298_K_kJ_mol": {"ωB97M-V": 312.5, "PW6B95-D3(BJ)": 307.8, "PBE0-D3(BJ)": 296.6, "r²SCAN-D4": 287.4, "range": "25.1 kJ/mol, 8% of their mean size", "signs": "agree"}, "of_which_zero_point_kJ_mol": -7.7, "reaction_entropy_at_298_K_J_mol_K": 55.9, "ωB97M-V_reaction_free_energy_at_1_bar_kJ_mol": {"100 °C": 292.1, "200 °C": 287.2, "300 °C": 282.3, "400 °C": 277.6}, "paths": [{"whole_spin": "singlet", "tries": 124, "path": "The lowest found. A lower one may exist.", "stages": [{"saddle_between": "the reactants' complex and an intermediate with both the old and the new bonds, by descents on the potential, whose saddle is like this one", "imaginary_mode_cm-1": "95i", "enthalpy_over_the_free_reactants_at_298_K_kJ_mol": {"ωB97M-V": 194.4, "PW6B95-D3(BJ)": 192.2, "PBE0-D3(BJ)": 179.8, "r²SCAN-D4": 171.7, "range": "22.7 kJ/mol, 12% of their mean size", "signs": "agree"}, "of_which_zero_point_kJ_mol": 15.3, "entropy_at_298_K_J_mol_K": -231.1, "parting": ["Ru–C 2.20 Å, order 0.55; summed over that group's 5 donor atoms, 1.09", "Si–N 1.90 Å, order 0.82"], "forming": ["Ru–N 2.11 Å, order 0.54", "Si–C 2.07 Å, order 0.77"], "other_bonds_between_the_two": ["Ru–N 2.13 Å, order 0.56"], "charge_on_the_first_reactants_atoms_e": 0.02, "structure_Å": "Ru 0.00 0.00 0.00; C 0.93 -1.61 1.07; H 1.84 -1.96 0.59; H 1.02 -1.53 2.16; C -0.36 -2.04 0.60; C -1.44 -2.49 1.55; H -1.32 -2.00 2.53; H -1.37 -3.57 1.72; H -2.44 -2.26 1.17; C -0.68 -1.93 -0.78; H -1.70 -2.21 -1.07; C 0.09 -1.24 -1.78; C 1.36 -0.66 -1.53; H 1.70 0.04 -2.31; H 2.18 -1.19 -1.04; C -0.56 -0.99 -3.12; H -0.10 -1.65 -3.87; H -0.40 0.05 -3.45; H -1.64 -1.19 -3.11; C -1.55 4.69 -1.62; H -2.62 4.57 -1.42; H -1.30 4.02 -2.47; H -1.37 5.72 -1.95; C -0.72 4.35 -0.38; H -0.96 5.08 0.41; H 0.35 4.50 -0.62; C -0.93 2.93 0.16; C -2.36 2.68 0.53; H -2.90 3.28 1.26; C -2.85 1.58 -0.10; H -3.84 1.14 0.03; C -1.81 1.04 -0.99; H -2.07 0.41 -1.84; C -0.69 1.88 -0.91; H 0.00 2.06 -1.73; N 0.78 4.00 2.05; H 1.26 4.28 2.88; H 0.70 4.76 1.39; Si 0.26 2.36 1.76; N 1.41 1.45 0.67; H 2.17 1.04 1.19; H 1.80 1.99 -0.09; N -0.79 0.77 1.79; H -0.58 0.17 2.58; H -1.79 0.90 1.74; N 0.84 1.89 3.38; H 1.33 2.54 3.97; H 0.40 1.18 3.94"}, {"saddle_between": "an intermediate with both the old and the new bonds and the products' complex, by descents on the potential, whose saddle is like this one", "imaginary_mode_cm-1": "127i", "enthalpy_over_the_free_reactants_at_298_K_kJ_mol": {"ωB97M-V": 220.3, "PW6B95-D3(BJ)": 225.4, "PBE0-D3(BJ)": 213.5, "r²SCAN-D4": 200.8, "range": "24.6 kJ/mol, 11% of their mean size", "signs": "agree"}, "of_which_zero_point_kJ_mol": 8.2, "entropy_at_298_K_J_mol_K": -215.6, "parting": ["Ru–C 2.24 Å, order 0.56; summed over that group's 5 donor atoms, 1.08", "Si–N 2.77 Å, order 0.14"], "forming": ["Ru–N 2.07 Å, order 0.70", "Si–C 1.90 Å, order 0.90"], "other_bonds_between_the_two": ["Ru–N 2.18 Å, order 0.40"], "charge_on_the_first_reactants_atoms_e": 0.04, "structure_Å": "Ru 0.00 0.00 0.00; C 0.63 -1.55 1.35; H 1.67 -1.84 1.17; H 0.40 -1.48 2.42; C -0.42 -2.07 0.53; C -1.70 -2.61 1.14; H -1.86 -2.20 2.15; H -1.62 -3.70 1.25; H -2.58 -2.39 0.52; C -0.35 -2.02 -0.89; H -1.22 -2.40 -1.45; C 0.64 -1.31 -1.63; C 1.76 -0.66 -1.03; H 2.31 0.02 -1.71; H 2.42 -1.18 -0.34; C 0.38 -1.21 -3.12; H -0.67 -0.94 -3.35; H 1.05 -0.49 -3.61; H 0.58 -2.20 -3.57; C -3.04 3.65 -2.35; H -2.28 4.43 -2.53; H -4.01 4.04 -2.68; H -2.78 2.79 -3.00; C -3.08 3.23 -0.88; H -3.89 2.50 -0.74; H -3.35 4.11 -0.26; C -1.76 2.62 -0.36; C -0.57 3.52 -0.60; H -0.48 4.52 -0.16; C 0.34 2.90 -1.37; H 1.30 3.31 -1.69; C -0.13 1.55 -1.70; H 0.24 1.03 -2.58; C -1.39 1.36 -1.13; H -2.17 0.72 -1.54; N -1.00 3.07 2.72; H 0.00 3.09 2.65; H -1.42 3.89 3.11; Si -1.83 2.21 1.49; N -3.48 2.45 1.98; H -4.26 2.40 1.35; H -3.75 2.36 2.94; N -1.49 0.46 1.52; H -1.05 0.19 2.40; H -2.35 -0.07 1.44; N 0.83 1.54 1.12; H 1.44 1.11 1.81; H 1.44 2.12 0.55"}], "lowest_complexes_found": [{"what": "the products' complex", "enthalpy_over_the_free_reactants_at_298_K_kJ_mol": {"signs": "agree"}, "entropy_at_298_K_J_mol_K": -211.2, "parting": ["Ru–C 3.96 Å, order 0.03", "Si–N 1.93 Å, order 0.85"], "forming": ["Ru–N 2.14 Å, order 0.47", "Si–C 2.04 Å, order 0.75"], "other_bonds_between_the_two": ["Ru–N 2.21 Å, order 0.36", "Ru–N 2.19 Å, order 0.39"], "charge_on_the_first_reactants_atoms_e": -0.13}, {"what": "an intermediate with both the old and the new bonds", "enthalpy_over_the_free_reactants_at_298_K_kJ_mol": {"ωB97M-V": 167.3, "PW6B95-D3(BJ)": 168.4, "PBE0-D3(BJ)": 153.5, "r²SCAN-D4": 145.3, "range": "23.1 kJ/mol, 15% of their mean size", "signs": "agree"}, "entropy_at_298_K_J_mol_K": -217.8, "parting": ["Ru–C 2.21 Å, order 0.58; summed over that group's 5 donor atoms, 1.15", "Si–N 1.95 Å, order 0.77"], "forming": ["Ru–N 2.09 Å, order 0.56", "Si–C 1.94 Å, order 0.84"], "other_bonds_between_the_two": ["Ru–N 2.10 Å, order 0.57"], "charge_on_the_first_reactants_atoms_e": 0.02}]}], "rates": {"°C": [100, 200, 300, 400], "log10_rate_constant_cm3_per_molecule_and_s": {"ωB97M-V": [-50.5, -41.9, -37.5, -34.4], "PW6B95-D3(BJ)": [-50.0, -42.4, -37.9, -34.7], "PBE0-D3(BJ)": [-48.4, -41.1, -36.8, -33.8], "r²SCAN-D4": [-47.0, -39.7, -35.7, -32.8], "range": [3.5, 2.7, 2.2, 1.9]}, "ωB97M-V_log10_chance_per_collision": [-41.0, -32.4, -28.0, -24.9], "ωB97M-V_limited_at_300_°C_by": "a saddle", "ωB97M-V_tunnelling_factor_at_the_highest_saddle": [1.0, 1.0, 1.0, 1.0]}, "doubts": ["Some of these results are doubtful; see the notes after them."], "notes_on_the_results": {"doubts": ["The highest saddle is also held by another of the model's groups (Ru–N 2.18 Å, order 0.40). Unless that is a neighbouring group of the site itself, a surface may not offer it, so the saddle may lie too low.", "DFT didn't confirm the potential's lowest saddle for a stage of the singlet path, so the one given is from its next, which was up to 39 kJ/mol higher."]}, "run_times": ["search over shapes, conformers and spins, with the learned potential OrbMol-v2, 2 runs (26 to 35 atoms): 158 to 311 s each on 16 vCPUs (AMD EPYC).", "ωB97X-D3(BJ) relaxations and vibrations, and single points in four functionals, in PySCF, 2 runs (26 to 35 atoms): 1,603 to 7,988 s each on 16 vCPUs (AMD EPYC).", "search over shapes, conformers and spins, with the learned potential OrbMol-v2, 2 runs (13 to 22 atoms): 44 to 80 s each on 4 vCPUs (AMD EPYC, Intel Xeon).", "ωB97X-D3(BJ) relaxations and vibrations, and single points in four functionals, in PySCF, 2 runs (13 to 22 atoms): 249 to 5,247 s each on 8 vCPUs (AMD EPYC).", "search for a reaction's path, with the learned potential OrbMol-v2 (48 atoms): 5,770 s on 16 vCPUs (AMD EPYC).", "ωB97X-D3(BJ) saddle search and vibrations, and single points in four functionals, in PySCF, 2 runs (48 atoms): 18,072 to 58,867 s each on 32 vCPUs (AMD EPYC, Intel Xeon).", "ωB97X-D3(BJ) relaxation of a complex, its vibrations, and single points in four functionals, in PySCF, 2 runs (48 atoms): 16,110 to 22,782 s each on 32 vCPUs (AMD EPYC)."]}